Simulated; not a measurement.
{"series": "Wet etching by HO₂⁻, as an oxidant, with 4 further water molecules: Si(SiH₃)–SiH₃, with H or F on the centre", "what_changes": "the number of F groups on the centre", "about": "These values are gathered from the members' own records, and the series may have further members that aren't given here. A pair of members is compared in the methods that have both. The methods disagree on it if two put it in opposite orders, each by more than any stated margin, and it's otherwise too close to tell if one is within that margin. Signs are counted likewise. A percentage is null where the mean size is within the margin. Agreement between methods doesn't show that they're right.", "quantities": [{"quantity": "the free-energy barrier at 25 °C, in kJ/mol, as the largest rise from the separate reactants, their complex or an intermediate", "methods_and_checks": ["Each cluster is a free molecule, whose name gives the bond that breaks after a dash, or as atoms 1 and 2 of its SMILES, and one step's rate isn't a film's etch rate. The functionals' values are def2-TZVPD single points by PySCF 2.15.1, in SMD water unless another continuum is named, on B3LYP-D4's structures, which a learned potential proposed, and with B3LYP-D4's vibrations. Any CCSD(T) is Psi4 1.11's DLPNO, with MP2's correction to the basis limit and ωB97M-V's solvation. The separate reactants are the cluster alone, and the etchant with its waters, each at 1 mol/L but for water, which is pure. Every method's barrier is along the path whose top is the lowest found by ωB97M-V, though it may start from a minimum beside that path, and every method's highest free energy is on that same path, which needn't be the lowest by the other methods. These calculations missed their check against measurements. ωB97M-V's barriers are 13 kJ/mol (17%) off on average for molecules in water, and order 49 of 53 clearly different pairs rightly, but its differences are about as far off as the measured ones are large. Against films' etch rates it's 27 kJ/mol (30%) off for Si, Ge and their compounds, and 44 (54%) too low for metals' oxides. It orders only 24 of 35 clear pairs of films rightly, and wrongly makes nitride faster than silica in dilute HF, and Ge slower than Si in H₂O₂.", "In our oxidations by peroxides, ωB97M-V is on average 14 kJ/mol (about 12% of the barrier) above CCSD(T) at 100 highest saddles whose O–O is over 1.7 Å, by up to 49, but on average level with it at 292 shorter ones. So a barrier with a long O–O is probably too high, and its choice between two mechanisms with unlike O–O lengths is unreliable.", "The products' complex is the lowest oxidised form that was found, which may lie further steps beyond the last saddle."], "members": [{"member": "SiH₂(SiH₃)–SiH₃", "note": "Oxidation in several steps.", "ωB97M-V": 70.7, "PBE0-D3(BJ)": 65.7, "r²SCAN-D4": 49.2, "LC-ωPBE-D3(BJ)": 94.6, "CCSD(T)": 66.2, "ωB97M-V in C-PCM": 63.6}, {"member": "Si(SiH₃)F₂–SiH₃", "note": "Oxidation in several steps. Its record lists a doubt.", "ωB97M-V": 36.0, "PBE0-D3(BJ)": 39.4, "r²SCAN-D4": 33.7, "LC-ωPBE-D3(BJ)": 49.5, "ωB97M-V in C-PCM": 35.2}], "agreement": {"margin": 4.0, "all methods": {"on_each_member's_sign": {"agree": 2, "disagree": 0}, "on_each_pair's_order": {"agree": 1, "disagree": 0}}, "PBE0-D3(BJ) against ωB97M-V": {"on_each_member's_sign": {"agree": 2, "disagree": 0}, "on_each_pair's_order": {"agree": 1, "disagree": 0}, "mean_difference": -0.8, "mean_absolute_difference_as_percent_of_the_mean_size": 7.9, "mean_absolute_difference_in_changes_between_members_as_percent_of_their_mean_size": 24.2}, "r²SCAN-D4 against ωB97M-V": {"on_each_member's_sign": {"agree": 2, "disagree": 0}, "on_each_pair's_order": {"agree": 1, "disagree": 0}, "mean_difference": -11.9, "mean_absolute_difference_as_percent_of_the_mean_size": 22.3, "mean_absolute_difference_in_changes_between_members_as_percent_of_their_mean_size": 55.3}, "LC-ωPBE-D3(BJ) against ωB97M-V": {"on_each_member's_sign": {"agree": 2, "disagree": 0}, "on_each_pair's_order": {"agree": 1, "disagree": 0}, "mean_difference": 18.7, "mean_absolute_difference_as_percent_of_the_mean_size": 35.1, "mean_absolute_difference_in_changes_between_members_as_percent_of_their_mean_size": 30.0}, "ωB97M-V in C-PCM against ωB97M-V": {"on_each_member's_sign": {"agree": 2, "disagree": 0}, "on_each_pair's_order": {"agree": 1, "disagree": 0}, "mean_difference": -3.95, "mean_absolute_difference_as_percent_of_the_mean_size": 7.4, "mean_absolute_difference_in_changes_between_members_as_percent_of_their_mean_size": 18.2}}}, {"quantity": "the path's highest free energy above the separate reactants at 25 °C, in kJ/mol", "methods_and_checks": ["Each cluster is a free molecule, whose name gives the bond that breaks after a dash, or as atoms 1 and 2 of its SMILES, and one step's rate isn't a film's etch rate. The functionals' values are def2-TZVPD single points by PySCF 2.15.1, in SMD water unless another continuum is named, on B3LYP-D4's structures, which a learned potential proposed, and with B3LYP-D4's vibrations. Any CCSD(T) is Psi4 1.11's DLPNO, with MP2's correction to the basis limit and ωB97M-V's solvation. The separate reactants are the cluster alone, and the etchant with its waters, each at 1 mol/L but for water, which is pure. Every method's barrier is along the path whose top is the lowest found by ωB97M-V, though it may start from a minimum beside that path, and every method's highest free energy is on that same path, which needn't be the lowest by the other methods. These calculations missed their check against measurements. ωB97M-V's barriers are 13 kJ/mol (17%) off on average for molecules in water, and order 49 of 53 clearly different pairs rightly, but its differences are about as far off as the measured ones are large. Against films' etch rates it's 27 kJ/mol (30%) off for Si, Ge and their compounds, and 44 (54%) too low for metals' oxides. It orders only 24 of 35 clear pairs of films rightly, and wrongly makes nitride faster than silica in dilute HF, and Ge slower than Si in H₂O₂.", "In our oxidations by peroxides, ωB97M-V is on average 14 kJ/mol (about 12% of the barrier) above CCSD(T) at 100 highest saddles whose O–O is over 1.7 Å, by up to 49, but on average level with it at 292 shorter ones. So a barrier with a long O–O is probably too high, and its choice between two mechanisms with unlike O–O lengths is unreliable.", "The products' complex is the lowest oxidised form that was found, which may lie further steps beyond the last saddle."], "members": [{"member": "SiH₂(SiH₃)–SiH₃", "ωB97M-V": 70.7, "PBE0-D3(BJ)": 65.7, "r²SCAN-D4": 49.2, "LC-ωPBE-D3(BJ)": 94.6, "CCSD(T)": 66.2, "ωB97M-V in C-PCM": 63.6}, {"member": "Si(SiH₃)F₂–SiH₃", "ωB97M-V": 36.0, "PBE0-D3(BJ)": 39.4, "r²SCAN-D4": 33.7, "LC-ωPBE-D3(BJ)": 42.3, "ωB97M-V in C-PCM": 33.9}], "agreement": {"margin": 4.0, "all methods": {"on_each_member's_sign": {"agree": 2, "disagree": 0}, "on_each_pair's_order": {"agree": 1, "disagree": 0}}, "PBE0-D3(BJ) against ωB97M-V": {"on_each_member's_sign": {"agree": 2, "disagree": 0}, "on_each_pair's_order": {"agree": 1, "disagree": 0}, "mean_difference": -0.8, "mean_absolute_difference_as_percent_of_the_mean_size": 7.9, "mean_absolute_difference_in_changes_between_members_as_percent_of_their_mean_size": 24.2}, "r²SCAN-D4 against ωB97M-V": {"on_each_member's_sign": {"agree": 2, "disagree": 0}, "on_each_pair's_order": {"agree": 1, "disagree": 0}, "mean_difference": -11.9, "mean_absolute_difference_as_percent_of_the_mean_size": 22.3, "mean_absolute_difference_in_changes_between_members_as_percent_of_their_mean_size": 55.3}, "LC-ωPBE-D3(BJ) against ωB97M-V": {"on_each_member's_sign": {"agree": 2, "disagree": 0}, "on_each_pair's_order": {"agree": 1, "disagree": 0}, "mean_difference": 15.1, "mean_absolute_difference_as_percent_of_the_mean_size": 28.3, "mean_absolute_difference_in_changes_between_members_as_percent_of_their_mean_size": 50.7}, "ωB97M-V in C-PCM against ωB97M-V": {"on_each_member's_sign": {"agree": 2, "disagree": 0}, "on_each_pair's_order": {"agree": 1, "disagree": 0}, "mean_difference": -4.6, "mean_absolute_difference_as_percent_of_the_mean_size": 8.6, "mean_absolute_difference_in_changes_between_members_as_percent_of_their_mean_size": 14.4}}}]}